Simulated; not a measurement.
{"series": "Reactions with GeH4 in the gas: exchange of ligands, by its Ge–H, at a precursor's CH3", "what_changes": "the precursor, which may be a fragment of one or the product of its earlier exchanges, and may never have been made", "about": "These values are gathered from the members' own records, and the series may have further members that aren't given here. A pair of members is compared in the methods that have both. The methods disagree on it if two put it in opposite orders, each by more than any stated margin, and it's otherwise too close to tell if one is within that margin. Signs are counted likewise. A percentage is null where the mean size is within the margin. Agreement between methods doesn't show that they're right.", "quantities": [{"quantity": "the reaction's enthalpy at 298 K, in kJ/mol", "methods_and_checks": ["Single points in def2-TZVPD in PySCF, on ωB97X-D3(BJ) structures (or in a few cases ωB97X-V's) that the learned potential OrbMol-v2 proposed, with harmonic thermal terms. Each is one reaction of free molecules in the gas, which was listed by rule, and the pair may react faster in another way. Against measurements on small molecules, ωB97M-V missed three of our five marks. Its reaction enthalpies are off by 7 kJ/mol on average (8%) in 27 cases with no transition metal, which passed, and by 20 (24%) in 14 with one, which missed. Its 16 rates of abstraction are off threefold on average, which passed. Its 12 other rates are off twentyfold, and their changes between like cases by 106%, which missed. The worst are its only two of transition metals: Ti(NMe2)4 with NH3 is ten million times too slow, for no known reason, and Fe(CO)4 with H2, which changes spin, 20,000 times too fast. Its 20 activation energies are off by 7 kJ/mol (42%), which missed. In that order CCSD(T), which lacks that Ti case, is off by 6%, 16%, elevenfold, eightfold and 21%. Four more cases have no calculated rate. Nearly all the rates are of silanes and germanes, and none is of Mo, W, Ru, Rh or Ir, nor of an exchange between centres, a silylation, an addition to an oxo or a transfer of O."], "members": [{"member": "Al(CH3)2Cl + GeH4 → AlH(CH3)Cl + GeH3CH3", "ωB97M-V": 21.6, "PW6B95-D3(BJ)": 21.2, "PBE0-D3(BJ)": 21.3, "r²SCAN-D4": 23.8}, {"member": "Al(CH3CH(CH3)O)(CH3)2 + GeH4 → AlH(CH3CH(CH3)O)(CH3) + GeH3CH3", "ωB97M-V": 17.8, "PW6B95-D3(BJ)": 17.0, "PBE0-D3(BJ)": 17.2, "r²SCAN-D4": 19.8}, {"member": "AlH(CH3)2 + GeH4 → AlH2(CH3) + GeH3CH3", "ωB97M-V": 17.5, "PW6B95-D3(BJ)": 17.2, "PBE0-D3(BJ)": 17.1, "r²SCAN-D4": 19.8}, {"member": "B(CH3)3 + GeH4 → BH(CH3)2 + GeH3CH3", "ωB97M-V": 25.5, "PW6B95-D3(BJ)": 23.8, "PBE0-D3(BJ)": 25.8, "r²SCAN-D4": 27.1}, {"member": "Ga(CH3)3 + GeH4 → GaH(CH3)2 + GeH3CH3", "ωB97M-V": 4.7, "PW6B95-D3(BJ)": 4.8, "PBE0-D3(BJ)": 4.4, "r²SCAN-D4": 5.8}, {"member": "In(CH3)3 + GeH4 → InH(CH3)2 + GeH3CH3", "ωB97M-V": -8.4, "PW6B95-D3(BJ)": -7.5, "PBE0-D3(BJ)": -8.9, "r²SCAN-D4": -8.0}, {"member": "Pt(CH3)2(CO)2 + GeH4 → PtH(CH3)(CO)2 + GeH3CH3", "ωB97M-V": -30.3, "PW6B95-D3(BJ)": -28.2, "PBE0-D3(BJ)": -29.3, "r²SCAN-D4": -26.2}, {"member": "Pt(CH3)2(cod) + GeH4 → PtH(CH3)(cod) + GeH3CH3 (cod is 1,5-cyclooctadiene, C8H12)", "ωB97M-V": -23.4, "PW6B95-D3(BJ)": -22.3, "PBE0-D3(BJ)": -23.4, "r²SCAN-D4": -20.9}, {"member": "Pt(CH3)3Cp + GeH4 → PtH(CH3)2Cp + GeH3CH3 (Cp is cyclopentadienyl, C5H5)", "note": "Its own record has doubts.", "ωB97M-V": -42.5, "PW6B95-D3(BJ)": -40.0, "PBE0-D3(BJ)": -42.7, "r²SCAN-D4": -39.6}, {"member": "Pt(MeCp)(CH3)3 + GeH4 → PtH(MeCp)(CH3)2 + GeH3CH3 (MeCp is methylcyclopentadienyl, C6H7)", "note": "Its own record has doubts.", "ωB97M-V": -42.2, "PW6B95-D3(BJ)": -39.6, "PBE0-D3(BJ)": -42.5, "r²SCAN-D4": -39.4}, {"member": "Ru(CH3)Cp(CO)2 + GeH4 → RuHCp(CO)2 + GeH3CH3 (Cp is cyclopentadienyl, C5H5)", "note": "Its own record has doubts.", "ωB97M-V": -56.4, "PW6B95-D3(BJ)": -54.0, "PBE0-D3(BJ)": -56.7, "r²SCAN-D4": -53.7}, {"member": "Si(CH3)3(N(CH3)2) + GeH4 → SiH(CH3)2(N(CH3)2) + GeH3CH3", "ωB97M-V": 21.1, "PW6B95-D3(BJ)": 18.2, "PBE0-D3(BJ)": 19.4, "r²SCAN-D4": 21.0}, {"member": "Si(CH3)4 + GeH4 → SiH(CH3)3 + GeH3CH3", "ωB97M-V": 20.1, "PW6B95-D3(BJ)": 17.4, "PBE0-D3(BJ)": 18.8, "r²SCAN-D4": 20.2}, {"member": "SiCl(CH3)3 + GeH4 → SiHCl(CH3)2 + GeH3CH3", "ωB97M-V": 26.3, "PW6B95-D3(BJ)": 23.8, "PBE0-D3(BJ)": 25.2, "r²SCAN-D4": 26.6}, {"member": "SiH(CH3)3 + GeH4 → SiH2(CH3)2 + GeH3CH3", "ωB97M-V": 18.6, "PW6B95-D3(BJ)": 16.6, "PBE0-D3(BJ)": 17.7, "r²SCAN-D4": 19.0}, {"member": "Sn(CH3)4 + GeH4 → SnH(CH3)3 + GeH3CH3", "ωB97M-V": -2.5, "PW6B95-D3(BJ)": -3.1, "PBE0-D3(BJ)": -3.4, "r²SCAN-D4": -2.8}, {"member": "Ta(CH3)3Cl2 + GeH4 → TaH(CH3)2Cl2 + GeH3CH3", "ωB97M-V": 9.7, "PW6B95-D3(BJ)": 10.0, "PBE0-D3(BJ)": 9.0, "r²SCAN-D4": 11.9}, {"member": "W(CH3)6 + GeH4 → WH(CH3)5 + GeH3CH3", "ωB97M-V": -29.5, "PW6B95-D3(BJ)": -29.9, "PBE0-D3(BJ)": -35.6, "r²SCAN-D4": -30.9}], "agreement": {"margin": 4.0, "all methods": {"on_each_member's_sign": {"agree": 17, "disagree": 0, "too_close_to_tell": 1}, "on_each_pair's_order": {"agree": 133, "disagree": 0, "too_close_to_tell": 20}}, "PW6B95-D3(BJ) against ωB97M-V": {"on_each_member's_sign": {"agree": 17, "disagree": 0, "too_close_to_tell": 1}, "on_each_pair's_order": {"agree": 133, "disagree": 0, "too_close_to_tell": 20}, "mean_difference": -0.128, "mean_absolute_difference_as_percent_of_the_mean_size": 6.3, "mean_absolute_difference_in_changes_between_members_as_percent_of_their_mean_size": 6.8}, "PBE0-D3(BJ) against ωB97M-V": {"on_each_member's_sign": {"agree": 17, "disagree": 0, "too_close_to_tell": 1}, "on_each_pair's_order": {"agree": 134, "disagree": 0, "too_close_to_tell": 19}, "mean_difference": -0.794, "mean_absolute_difference_as_percent_of_the_mean_size": 4.0, "mean_absolute_difference_in_changes_between_members_as_percent_of_their_mean_size": 4.0}, "r²SCAN-D4 against ωB97M-V": {"on_each_member's_sign": {"agree": 17, "disagree": 0, "too_close_to_tell": 1}, "on_each_pair's_order": {"agree": 133, "disagree": 0, "too_close_to_tell": 20}, "mean_difference": 1.43, "mean_absolute_difference_as_percent_of_the_mean_size": 7.0, "mean_absolute_difference_in_changes_between_members_as_percent_of_their_mean_size": 5.3}}}, {"quantity": "the enthalpy of the fastest path's highest saddle over the free reactants at 298 K, in kJ/mol", "methods_and_checks": ["Single points in def2-TZVPD in PySCF, on ωB97X-D3(BJ) structures (or in a few cases ωB97X-V's) that the learned potential OrbMol-v2 proposed, with harmonic thermal terms. Each is one reaction of free molecules in the gas, which was listed by rule, and the pair may react faster in another way. Against measurements on small molecules, ωB97M-V missed three of our five marks. Its reaction enthalpies are off by 7 kJ/mol on average (8%) in 27 cases with no transition metal, which passed, and by 20 (24%) in 14 with one, which missed. Its 16 rates of abstraction are off threefold on average, which passed. Its 12 other rates are off twentyfold, and their changes between like cases by 106%, which missed. The worst are its only two of transition metals: Ti(NMe2)4 with NH3 is ten million times too slow, for no known reason, and Fe(CO)4 with H2, which changes spin, 20,000 times too fast. Its 20 activation energies are off by 7 kJ/mol (42%), which missed. In that order CCSD(T), which lacks that Ti case, is off by 6%, 16%, elevenfold, eightfold and 21%. Four more cases have no calculated rate. Nearly all the rates are of silanes and germanes, and none is of Mo, W, Ru, Rh or Ir, nor of an exchange between centres, a silylation, an addition to an oxo or a transfer of O."], "members": [{"member": "Al(CH3)2Cl + GeH4 → AlH(CH3)Cl + GeH3CH3", "ωB97M-V": 120.9, "PW6B95-D3(BJ)": 110.5, "PBE0-D3(BJ)": 105.7, "r²SCAN-D4": 106.5}, {"member": "Al(CH3CH(CH3)O)(CH3)2 + GeH4 → AlH(CH3CH(CH3)O)(CH3) + GeH3CH3", "ωB97M-V": 128.8, "PW6B95-D3(BJ)": 117.2, "PBE0-D3(BJ)": 113.4, "r²SCAN-D4": 114.4}, {"member": "AlH(CH3)2 + GeH4 → AlH2(CH3) + GeH3CH3", "ωB97M-V": 113.4, "PW6B95-D3(BJ)": 102.7, "PBE0-D3(BJ)": 98.0, "r²SCAN-D4": 98.2}, {"member": "B(CH3)3 + GeH4 → BH(CH3)2 + GeH3CH3", "ωB97M-V": 139.7, "PW6B95-D3(BJ)": 132.3, "PBE0-D3(BJ)": 125.2, "r²SCAN-D4": 132.6}, {"member": "Ga(CH3)3 + GeH4 → GaH(CH3)2 + GeH3CH3", "ωB97M-V": 134.5, "PW6B95-D3(BJ)": 127.8, "PBE0-D3(BJ)": 121.2, "r²SCAN-D4": 118.7}, {"member": "In(CH3)3 + GeH4 → InH(CH3)2 + GeH3CH3", "ωB97M-V": 142.9, "PW6B95-D3(BJ)": 137.2, "PBE0-D3(BJ)": 131.3, "r²SCAN-D4": 129.2}, {"member": "Pt(CH3)2(cod) + GeH4 → PtH(CH3)(cod) + GeH3CH3 (cod is 1,5-cyclooctadiene, C8H12)", "ωB97M-V": 115.3, "PW6B95-D3(BJ)": 119.8, "PBE0-D3(BJ)": 111.0, "r²SCAN-D4": 115.8}, {"member": "Pt(CH3)3Cp + GeH4 → PtH(CH3)2Cp + GeH3CH3 (Cp is cyclopentadienyl, C5H5)", "note": "Its own record has doubts.", "ωB97M-V": 158.6, "PW6B95-D3(BJ)": 148.8, "PBE0-D3(BJ)": 134.0, "r²SCAN-D4": 123.3}, {"member": "Ru(CH3)Cp(CO)2 + GeH4 → RuHCp(CO)2 + GeH3CH3 (Cp is cyclopentadienyl, C5H5)", "note": "Its own record has doubts.", "ωB97M-V": 194.3, "PW6B95-D3(BJ)": 186.3, "PBE0-D3(BJ)": 177.0, "r²SCAN-D4": 169.4}, {"member": "Si(CH3)3(N(CH3)2) + GeH4 → SiH(CH3)2(N(CH3)2) + GeH3CH3", "ωB97M-V": 315.6, "PW6B95-D3(BJ)": 302.9, "PBE0-D3(BJ)": 301.3, "r²SCAN-D4": 302.5}, {"member": "Si(CH3)4 + GeH4 → SiH(CH3)3 + GeH3CH3", "ωB97M-V": 338.6, "PW6B95-D3(BJ)": 327.7, "PBE0-D3(BJ)": 325.3, "r²SCAN-D4": 328.5}, {"member": "SiCl(CH3)3 + GeH4 → SiHCl(CH3)2 + GeH3CH3", "ωB97M-V": 314.3, "PW6B95-D3(BJ)": 301.7, "PBE0-D3(BJ)": 299.2, "r²SCAN-D4": 305.6}, {"member": "SiH(CH3)3 + GeH4 → SiH2(CH3)2 + GeH3CH3", "ωB97M-V": 324.6, "PW6B95-D3(BJ)": 312.7, "PBE0-D3(BJ)": 308.1, "r²SCAN-D4": 312.5}, {"member": "Sn(CH3)4 + GeH4 → SnH(CH3)3 + GeH3CH3", "ωB97M-V": 280.7, "PW6B95-D3(BJ)": 269.8, "PBE0-D3(BJ)": 267.5, "r²SCAN-D4": 266.3}, {"member": "Ta(CH3)3Cl2 + GeH4 → TaH(CH3)2Cl2 + GeH3CH3", "ωB97M-V": 143.7, "PW6B95-D3(BJ)": 133.7, "PBE0-D3(BJ)": 133.4, "r²SCAN-D4": 142.7}, {"member": "W(CH3)6 + GeH4 → WH(CH3)5 + GeH3CH3", "ωB97M-V": 81.6, "PW6B95-D3(BJ)": 75.3, "PBE0-D3(BJ)": 76.7, "r²SCAN-D4": 84.5}], "agreement": {"margin": 4.0, "all methods": {"on_each_member's_sign": {"agree": 16, "disagree": 0}, "on_each_pair's_order": {"agree": 108, "disagree": 4, "too_close_to_tell": 8}}, "PW6B95-D3(BJ) against ωB97M-V": {"on_each_member's_sign": {"agree": 16, "disagree": 0}, "on_each_pair's_order": {"agree": 113, "disagree": 1, "too_close_to_tell": 6}, "mean_difference": -8.82, "mean_absolute_difference_as_percent_of_the_mean_size": 4.9, "mean_absolute_difference_in_changes_between_members_as_percent_of_their_mean_size": 4.1}, "PBE0-D3(BJ) against ωB97M-V": {"on_each_member's_sign": {"agree": 16, "disagree": 0}, "on_each_pair's_order": {"agree": 110, "disagree": 1, "too_close_to_tell": 9}, "mean_difference": -13.7, "mean_absolute_difference_as_percent_of_the_mean_size": 7.2, "mean_absolute_difference_in_changes_between_members_as_percent_of_their_mean_size": 5.0}, "r²SCAN-D4 against ωB97M-V": {"on_each_member's_sign": {"agree": 16, "disagree": 0}, "on_each_pair's_order": {"agree": 109, "disagree": 4, "too_close_to_tell": 7}, "mean_difference": -12.3, "mean_absolute_difference_as_percent_of_the_mean_size": 6.7, "mean_absolute_difference_in_changes_between_members_as_percent_of_their_mean_size": 10.1}}}]}